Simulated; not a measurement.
{"material": "Fm-3m TiC(100) on Pnma CaTiO₃(001)", "family": "metals on semiconductors and insulators", "design": {"substrate": "CaTiO3", "film": "TiC", "fit": 1}, "method": "One abrupt interface between two stoichiometric slabs in vacuum, at 0 K, with the film strained to the substrate. Each crystal was relaxed beforehand in r²SCAN+rVV10 in VASP. The learned potential PET-MAD ranked its faces and endings, and with D3 chose the arrangement, and but for a ferromagnet set the film's thinning and inner displacements and each slab's far face, which DFT holds as they are. r²SCAN+rVV10 in our DFT code (PAW, 480 eV, dipole correction) relaxed up to 6 Å on each side of the interface, and the same atoms of each slab alone, for up to three pairs of endings. The values are those of the pair with the highest work of separation less what its two cuts cost in the potential. Band edges are those of the unstrained bulk crystals in HSE06, plus any spin–orbit shift from r²SCAN in VASP, lined up by the atoms' potentials in each slab's middle, and followed to the interface along any field there.", "check_against_measurements": {"summary": "The barriers were compared with published measurements on 249 pairs, whatever face was measured and with a pair's two barriers related by its measured gap, and were 0.45 eV off for electrons and 0.53 for holes (root mean square), with the largest misses on wide gaps. Their differences between two substrates under one metal beat predicting none, though for electrons only narrowly without the gaps of over 5 eV, but those between two metals on one substrate didn't: they were 0.44 eV off against 0.38, though 70% of those measured at 0.2 eV or more had the right sign. The works were compared with those of 62 pairs, mostly from liquid drops on ceramics or glass and then raised by 28% (the median by which the solid metals' calculated surface energies exceed their liquids' measured surface tensions), and were 0.76 J/m² too high on average, most of all on nitrides, SiC and diamond, and their differences were worse than predicting none (1.04 against 0.54 J/m²). The dipole is unchecked. Where two metals' barriers were calculated to differ by 0.65 eV or more, the measured difference was typically a third of that, so a ranking of metals is the calculation's, and may not hold in real contacts. The 25 electron barriers that were calculated at 0.6 eV or less, with 1.5 eV or more for holes, were 0.5 eV too low on average. About a fifth of the library was added after this comparison: most of its magnets, ordered alloys and semimetals, every crystal of over 24 atoms, and those with Pr, Nd or a noble gas. Eleven electron barriers with those metals, seven of them Cr's, were then 0.77 eV off, or 0.43 without Cr on BN, which was 2.2 eV too low. Three more were stopped unfinished.", "properties": {"electron barrier": {"bar": "missed, with an error in a change of substrate of 0.63 eV, against a bar of 0.40 and 1.31 for predicting no change", "least_change_taken_as_resolved": "0.65 eV"}, "hole barrier": {"bar": "missed, with an error in a change of substrate of 0.80 eV, against a bar of 0.40 and 1.71 for predicting no change", "least_change_taken_as_resolved": "0.8 eV"}}, "failed": {"a barrier's change between two metals on one substrate": "an error of 0.44 eV, against a bar of 0.40 and 0.38 for predicting no change", "work of separation": "an error in a change of 1.04 J/m², against a bar of 0.45 and 0.54 for predicting no change"}}, "warnings": ["Nothing tests whether the two crystals would react, or whether this interface could be grown. Other faces, endings or oxygen contents can give very different values."], "caution": "Some of these results are doubtful; see the notes after them.", "substrate": {"formula": "CaTiO3", "space_group": "Pnma", "lattice_lengths_A": [5.444, 7.62, 5.363], "face": "(001)", "cells_in_the_ending": 1, "outer_planes_before_relaxing": "O₂, O at 0.7 Å, Ca₂Ti₂ at 1.1 Å, O at 1.5 Å", "hse06_gap_eV": 3.93, "spin_orbit_coupling_included": false, "bare_ionisation_energy_eV": 7.32, "bare_electron_affinity_eV": 3.4}, "film": {"formula": "TiC", "space_group": "Fm-3m", "lattice_lengths_A": [4.326, 4.326, 4.326], "face": "(100)", "cells_in_the_ending": 1, "outer_planes_before_relaxing": "TiC, TiC at 2.2 Å", "bare_work_function_eV": 4.56}, "fit": "9 cells of TiC(100) on 2 of CaTiO₃(001), with [02-1] along [110], in 83.0 Å² and 248 atoms; the film is strained by +2.1% and −3.5% in the plane and +0.5% along its normal", "values": {"electron_barrier_eV": 0.42, "hole_barrier_eV": 3.51, "work_of_separation_J_per_m2": 1.41, "shortest_distance_across_A": 1.42, "interface_dipole_eV": 0.75}, "standard_errors": {"electron_barrier_eV": 0.2, "hole_barrier_eV": 0.2}, "definitions": {"electron_barrier_eV": "The substrate's conduction edge less the Fermi level.", "hole_barrier_eV": "The Fermi level less the substrate's valence edge.", "work_of_separation_J_per_m2": "The energy to part the interface into two relaxed slabs, with the film still strained.", "shortest_distance_across_A": "The shortest distance between an atom of the substrate and one of the film.", "interface_dipole_eV": "How far joining raises the film's levels against the substrate's, from where a common vacuum level puts them.", "standard_errors": "Rough allowances for tied endings, a field in a slab or charge in r²SCAN's bands. They aren't statistical, and leave out the method's own error."}, "search": ["the learned potential PET-MAD, with D3's dispersion, relaxed 32 placings, and has a work of separation of 1.75 J/m² for this one", "CaTiO₃ ends, before relaxing and in one cell of its face, in O₂, O at 0.7 Å, Ca₂Ti₂ at 1.1 Å, O at 1.5 Å", "TiC ends, before relaxing and in one cell of its face, in TiC, TiC at 2.2 Å"], "other_endings": [], "bonding": "shortest distance across 1.42 Å (C–O, the film's atom first); contacts within 1.17 times their covalent radii and 0.7 Å of both atoms' shortest: C–O 1.2 per nm² at 1.42 Å, Ti–O 8.4 per nm² at 1.94–2.32 Å, C–Ti 3.6 per nm² at 2.05–2.25 Å, C–Ca 4.8 per nm² at 2.68–2.81 Å, Ti–Ca 1.2 per nm² at 3.27 Å", "structure": {"cell_A": [[5.444, 7.62, 0.0], [-5.444, 7.62, 0.0], [0.0, 0.0, 44.8]], "symbols": "O O O Ca Ti Ti Ca O O O O O O Ca Ti Ti Ca O O O O O O Ca Ti Ti Ca O O O O O O Ca Ti Ti Ca O O O O O O Ca Ti Ti Ca O O O O O O Ca Ti Ti Ca O O O O O O Ca Ti Ti Ca O O O O O O Ca Ti Ti Ca O O O O O O Ca Ti Ti Ca O O O O O O Ca Ti Ti Ca O O O O O O Ca Ti Ti Ca O O O O O O Ca Ti Ti Ca O O O O O O Ca Ti Ti Ca O O O O O O Ca Ti Ti Ca O O O Ti C Ti C Ti C Ti C Ti C Ti C Ti C Ti C Ti C Ti C Ti C Ti C Ti C Ti C Ti C Ti C Ti C Ti C Ti C Ti C Ti C Ti C Ti C Ti C Ti C Ti C Ti C Ti C Ti C Ti C Ti C Ti C Ti C Ti C Ti C Ti C Ti C Ti C Ti C Ti C Ti C Ti C Ti C Ti C Ti C Ti C Ti C Ti C Ti C Ti C Ti C Ti C Ti C Ti C", "substrate_atoms": 140, "positions_from_the_learned_potential_A": [[1.77, 3.75, 7.16], [-3.67, 7.69, 7.16], [-0.18, 5.72, 7.63], [-2.52, 9.53, 8.07], [-5.16, 7.57, 8.08], [0.28, 3.86, 8.08], [2.89, 5.72, 7.86], [-0.17, 9.53, 8.1], [-1.64, 11.64, 9.17], [3.81, 7.42, 9.17], [1.05, 4.06, 9.71], [1.05, 7.37, 9.71], [-2.87, 9.52, 10.34], [-0.21, 13.34, 10.74], [-2.65, 7.63, 10.72], [-2.65, 11.43, 10.72], [0.24, 1.91, 10.79], [2.84, 5.72, 11.13], [-1.15, 11.12, 11.87], [-1.15, 7.93, 11.87], [1.58, 3.51, 12.3], [-3.86, 7.92, 12.3], [0.1, 5.72, 13.02], [-2.5, 9.52, 13.38], [0.0, 0.0, 13.43], [0.0, 3.81, 13.43], [2.5, 5.72, 13.47], [-0.1, 9.52, 13.83], [-1.58, 11.73, 14.55], [3.86, 7.32, 14.55], [1.14, 4.11, 14.99], [1.14, 7.32, 14.99], [-2.82, 9.52, 15.7], [-0.22, 13.33, 16.06], [-2.72, 7.62, 16.11], [2.72, 3.81, 16.11], [0.22, 1.9, 16.15], [2.82, 5.72, 16.52], [-1.14, 11.13, 17.23], [-1.14, 7.92, 17.23], [1.58, 3.51, 17.67], [-3.86, 7.92, 17.67], [0.1, 5.72, 18.38], [-2.5, 9.52, 18.75], [0.0, 0.0, 18.79], [0.0, 3.81, 18.79], [2.5, 5.72, 18.83], [-0.1, 9.52, 19.2], [-1.64, 11.75, 19.84], [3.81, 7.33, 19.98], [1.03, 4.11, 20.39], [1.15, 7.39, 20.43], [-2.99, 9.55, 20.99], [-0.09, 13.2, 21.46], [-2.6, 7.72, 21.41], [-2.66, 11.41, 21.35], [0.15, 1.94, 21.47], [2.66, 5.65, 21.84], [-1.24, 11.07, 22.36], [-1.07, 7.89, 22.4], [1.47, 3.61, 23.53], [-3.79, 8.12, 23.05], [0.01, 5.72, 24.55], [-2.13, 9.96, 24.14], [-5.22, 7.71, 24.06], [-0.19, 3.71, 24.45], [2.52, 5.62, 24.16], [0.5, 9.73, 24.72], [-1.07, 12.09, 24.78], [4.11, 7.23, 25.55], [1.77, 11.37, 7.16], [1.77, 7.69, 7.16], [-0.18, 13.34, 7.63], [2.92, 9.53, 8.07], [0.28, 7.57, 8.08], [0.28, 11.48, 8.08], [-2.56, 5.72, 7.86], [-0.17, 1.91, 8.1], [-1.64, 4.02, 9.17], [-1.63, 7.42, 9.17], [1.05, 11.68, 9.71], [-4.39, 7.37, 9.71], [2.57, 9.52, 10.34], [-0.21, 5.72, 10.74], [2.79, 7.63, 10.72], [-2.65, 3.81, 10.72], [0.24, 9.53, 10.79], [-2.61, 5.72, 11.13], [-1.15, 3.5, 11.87], [4.3, 7.93, 11.87], [1.58, 11.13, 12.3], [1.58, 7.92, 12.3], [0.1, 13.33, 13.02], [2.95, 9.52, 13.38], [0.0, 7.62, 13.43], [-0.0, 11.43, 13.43], [-2.95, 5.72, 13.47], [-0.1, 1.9, 13.83], [-1.58, 4.11, 14.55], [-1.58, 7.32, 14.55], [1.14, 11.73, 14.99], [-4.3, 7.32, 14.99], [2.62, 9.52, 15.7], [-0.22, 5.72, 16.06], [2.72, 7.62, 16.11], [2.72, 11.43, 16.11], [0.22, 9.52, 16.15], [-2.62, 5.72, 16.52], [-1.14, 3.51, 17.23], [4.3, 7.92, 17.23], [1.58, 11.13, 17.67], [1.58, 7.92, 17.67], [0.1, 13.33, 18.38], [2.95, 9.52, 18.75], [0.0, 7.62, 18.79], [-0.0, 11.43, 18.79], [-2.95, 5.72, 18.83], [-0.1, 1.9, 19.2], [-1.65, 4.02, 19.88], [-1.63, 7.39, 19.81], [1.15, 11.65, 20.31], [-4.37, 7.3, 20.36], [2.75, 9.45, 21.45], [-0.05, 5.75, 21.6], [2.72, 7.53, 21.48], [-2.64, 3.92, 21.52], [0.3, 9.59, 21.55], [-2.59, 5.79, 21.77], [-1.05, 3.72, 22.58], [4.46, 7.44, 22.73], [1.46, 11.44, 22.91], [1.65, 7.64, 23.32], [1.0, 13.72, 24.71], [2.79, 9.5, 24.0], [0.19, 7.77, 24.67], [0.68, 11.74, 24.69], [-2.31, 6.06, 24.07], [-0.41, 1.78, 24.53], [-2.21, 3.92, 24.82], [-1.59, 7.98, 24.87], [-3.89, 8.49, 37.54], [-0.56, 1.29, 37.64], [-0.56, 1.29, 35.44], [-3.89, 8.49, 35.46], [-3.89, 8.49, 33.29], [-0.56, 1.29, 33.3], [-0.56, 1.29, 31.12], [-3.89, 8.48, 31.12], [-3.91, 8.47, 28.98], [-0.56, 1.31, 28.93], [-0.57, 1.34, 26.74], [-3.91, 8.48, 26.7], [-1.47, 10.18, 37.54], [1.86, 2.99, 37.64], [1.86, 2.98, 35.44], [-1.47, 10.18, 35.46], [-1.47, 10.18, 33.29], [1.86, 2.98, 33.3], [1.86, 2.98, 31.14], [-1.47, 10.18, 31.14], [-1.46, 10.16, 29.01], [1.84, 2.98, 28.98], [1.86, 2.97, 26.98], [-1.53, 10.16, 26.86], [0.95, 11.87, 37.54], [-1.17, 12.3, 37.64], [-1.17, 12.3, 35.44], [0.95, 11.87, 35.46], [0.95, 11.88, 33.29], [-1.16, 12.3, 33.3], [-1.16, 12.3, 31.13], [0.95, 11.88, 31.13], [0.96, 11.86, 28.98], [-1.16, 12.29, 28.96], [-1.23, 12.18, 26.85], [0.96, 11.81, 26.74], [-2.07, 5.95, 37.54], [-4.19, 6.37, 37.64], [-4.19, 6.37, 35.44], [-2.07, 5.95, 35.46], [-2.07, 5.95, 33.29], [-4.19, 6.37, 33.3], [-4.19, 6.37, 31.12], [-2.08, 5.95, 31.13], [-2.07, 5.94, 28.97], [-4.21, 6.36, 28.93], [-4.13, 6.34, 26.82], [-2.09, 5.96, 26.84], [0.35, 7.64, 37.54], [-1.77, 8.07, 37.64], [-1.77, 8.06, 35.44], [0.35, 7.64, 35.46], [0.35, 7.64, 33.29], [-1.77, 8.06, 33.3], [-1.77, 8.06, 31.14], [0.35, 7.64, 31.13], [0.34, 7.65, 29.0], [-1.77, 8.06, 28.98], [-1.84, 8.08, 26.83], [0.42, 7.63, 26.68], [2.77, 9.33, 37.54], [0.65, 9.76, 37.64], [0.65, 9.76, 35.44], [2.77, 9.33, 35.46], [2.77, 9.34, 33.29], [0.65, 9.76, 33.3], [0.65, 9.76, 31.14], [2.77, 9.33, 31.13], [2.78, 9.36, 28.98], [0.65, 9.75, 28.96], [0.68, 9.73, 26.84], [2.76, 9.35, 26.8], [-0.26, 3.41, 37.54], [-2.38, 3.83, 37.64], [-2.38, 3.83, 35.44], [-0.26, 3.41, 35.46], [-0.26, 3.41, 33.29], [-2.37, 3.83, 33.3], [-2.37, 3.84, 31.13], [-0.26, 3.41, 31.13], [-0.27, 3.42, 28.98], [-2.37, 3.83, 28.97], [-2.34, 3.85, 26.74], [-0.19, 3.46, 26.68], [2.16, 5.1, 37.54], [0.04, 5.53, 37.64], [0.04, 5.52, 35.44], [2.16, 5.1, 35.46], [2.16, 5.1, 33.29], [0.05, 5.52, 33.3], [0.04, 5.53, 31.13], [2.16, 5.1, 31.13], [2.16, 5.11, 29.0], [0.05, 5.53, 28.94], [0.1, 5.54, 26.81], [2.19, 5.11, 26.77], [4.58, 6.79, 37.54], [2.46, 7.22, 37.64], [2.46, 7.22, 35.44], [4.58, 6.79, 35.46], [4.58, 6.8, 33.29], [2.46, 7.22, 33.3], [2.47, 7.22, 31.14], [4.58, 6.8, 31.12], [4.58, 6.81, 28.93], [2.46, 7.22, 28.96], [2.48, 7.25, 26.96], [4.58, 6.75, 26.79]], "relaxed_positions_A": [[1.77, 3.75, 7.16], [-3.67, 7.69, 7.16], [-0.18, 5.72, 7.63], [-2.52, 9.53, 8.07], [-5.16, 7.57, 8.08], [0.28, 3.86, 8.08], [2.89, 5.72, 7.86], [-0.17, 9.53, 8.1], [-1.64, 11.64, 9.17], [3.81, 7.42, 9.17], [1.05, 4.06, 9.71], [1.05, 7.37, 9.71], [-2.87, 9.52, 10.34], [-0.21, 13.34, 10.74], [-2.65, 7.63, 10.72], [-2.65, 11.43, 10.72], [0.24, 1.91, 10.79], [2.84, 5.72, 11.13], [-1.15, 11.12, 11.87], [-1.15, 7.93, 11.87], [1.58, 3.51, 12.3], [-3.86, 7.92, 12.3], [0.1, 5.72, 13.02], [-2.5, 9.52, 13.38], [0.0, 0.0, 13.43], [0.0, 3.81, 13.43], [2.5, 5.72, 13.47], [-0.1, 9.52, 13.83], [-1.58, 11.73, 14.55], [3.86, 7.32, 14.55], [1.14, 4.11, 14.99], [1.14, 7.32, 14.99], [-2.82, 9.52, 15.7], [-0.22, 13.33, 16.06], [-2.72, 7.62, 16.11], [2.72, 3.81, 16.11], [0.22, 1.9, 16.15], [2.82, 5.72, 16.52], [-1.14, 11.13, 17.23], [-1.14, 7.92, 17.23], [1.58, 3.51, 17.67], [-3.86, 7.92, 17.67], [0.1, 5.72, 18.38], [-2.5, 9.52, 18.75], [0.0, 0.0, 18.79], [0.0, 3.81, 18.79], [2.5, 5.72, 18.83], [-0.1, 9.52, 19.2], [-1.65, 11.75, 19.83], [3.81, 7.34, 19.95], [1.04, 4.12, 20.38], [1.15, 7.38, 20.41], [-2.98, 9.56, 20.99], [-0.06, 13.18, 21.51], [-2.6, 7.72, 21.42], [-2.65, 11.41, 21.35], [0.16, 1.92, 21.49], [2.68, 5.65, 21.84], [-1.21, 11.07, 22.34], [-1.07, 7.89, 22.4], [1.48, 3.6, 23.55], [-3.79, 8.11, 23.04], [0.02, 5.71, 24.52], [-2.1, 9.96, 24.12], [-5.22, 7.71, 24.07], [-0.2, 3.72, 24.46], [2.52, 5.61, 24.15], [0.51, 9.72, 24.72], [-1.08, 12.07, 24.78], [4.07, 7.21, 25.5], [1.77, 11.37, 7.16], [1.77, 7.69, 7.16], [-0.18, 13.34, 7.63], [2.92, 9.53, 8.07], [0.28, 7.57, 8.08], [0.28, 11.48, 8.08], [-2.56, 5.72, 7.86], [-0.17, 1.91, 8.1], [-1.64, 4.02, 9.17], [-1.63, 7.42, 9.17], [1.05, 11.68, 9.71], [-4.39, 7.37, 9.71], [2.57, 9.52, 10.34], [-0.21, 5.72, 10.74], [2.79, 7.63, 10.72], [-2.65, 3.81, 10.72], [0.24, 9.53, 10.79], [-2.61, 5.72, 11.13], [-1.15, 3.5, 11.87], [4.3, 7.93, 11.87], [1.58, 11.13, 12.3], [1.58, 7.92, 12.3], [0.1, 13.33, 13.02], [2.95, 9.52, 13.38], [0.0, 7.62, 13.43], [0.0, 11.43, 13.43], [-2.95, 5.72, 13.47], [-0.1, 1.9, 13.83], [-1.58, 4.11, 14.55], [-1.58, 7.32, 14.55], [1.14, 11.73, 14.99], [-4.3, 7.32, 14.99], [2.62, 9.52, 15.7], [-0.22, 5.72, 16.06], [2.72, 7.62, 16.11], [2.72, 11.43, 16.11], [0.22, 9.52, 16.15], [-2.62, 5.72, 16.52], [-1.14, 3.51, 17.23], [4.3, 7.92, 17.23], [1.58, 11.13, 17.67], [1.58, 7.92, 17.67], [0.1, 13.33, 18.38], [2.95, 9.52, 18.75], [0.0, 7.62, 18.79], [0.0, 11.43, 18.79], [-2.95, 5.72, 18.83], [-0.1, 1.9, 19.2], [-1.65, 4.03, 19.86], [-1.63, 7.4, 19.8], [1.15, 11.66, 20.3], [-4.37, 7.29, 20.35], [2.75, 9.46, 21.41], [-0.03, 5.76, 21.63], [2.73, 7.53, 21.47], [-2.63, 3.91, 21.52], [0.32, 9.58, 21.55], [-2.58, 5.79, 21.76], [-1.05, 3.7, 22.56], [4.46, 7.49, 22.7], [1.48, 11.43, 22.9], [1.64, 7.65, 23.29], [0.99, 13.7, 24.68], [2.81, 9.5, 23.98], [0.2, 7.76, 24.67], [0.67, 11.73, 24.69], [-2.31, 6.06, 24.08], [-0.4, 1.8, 24.54], [-2.18, 3.92, 24.83], [-1.58, 7.98, 24.88], [-3.89, 8.49, 37.55], [-0.56, 1.29, 37.66], [-0.57, 1.29, 35.46], [-3.89, 8.49, 35.48], [-3.89, 8.49, 33.31], [-0.56, 1.29, 33.32], [-0.57, 1.29, 31.14], [-3.89, 8.48, 31.13], [-3.91, 8.47, 29.0], [-0.56, 1.31, 28.94], [-0.58, 1.32, 26.74], [-3.91, 8.48, 26.69], [-1.47, 10.18, 37.55], [1.85, 2.98, 37.66], [1.85, 2.98, 35.46], [-1.47, 10.18, 35.48], [-1.47, 10.18, 33.31], [1.86, 2.98, 33.32], [1.85, 2.98, 31.16], [-1.47, 10.18, 31.15], [-1.47, 10.15, 29.01], [1.84, 2.98, 28.98], [1.85, 2.97, 26.97], [-1.54, 10.16, 26.85], [0.95, 11.87, 37.55], [-1.17, 12.3, 37.66], [-1.17, 12.3, 35.46], [0.95, 11.87, 35.48], [0.95, 11.87, 33.31], [-1.17, 12.3, 33.32], [-1.17, 12.3, 31.15], [0.95, 11.87, 31.13], [0.95, 11.87, 28.99], [-1.16, 12.3, 28.97], [-1.23, 12.2, 26.86], [0.95, 11.81, 26.74], [-2.08, 5.95, 37.55], [-4.19, 6.37, 37.66], [-4.19, 6.37, 35.46], [-2.08, 5.95, 35.48], [-2.08, 5.95, 33.31], [-4.19, 6.37, 33.32], [-4.2, 6.36, 31.14], [-2.08, 5.95, 31.14], [-2.07, 5.94, 28.97], [-4.21, 6.36, 28.94], [-4.16, 6.34, 26.81], [-2.1, 5.96, 26.82], [0.34, 7.64, 37.55], [-1.77, 8.06, 37.66], [-1.77, 8.06, 35.46], [0.34, 7.64, 35.48], [0.34, 7.64, 33.31], [-1.77, 8.06, 33.32], [-1.78, 8.06, 31.15], [0.34, 7.64, 31.14], [0.33, 7.65, 29.02], [-1.77, 8.06, 28.99], [-1.83, 8.07, 26.84], [0.41, 7.63, 26.7], [2.76, 9.33, 37.55], [0.64, 9.76, 37.66], [0.64, 9.76, 35.46], [2.76, 9.33, 35.48], [2.76, 9.33, 33.31], [0.65, 9.76, 33.32], [0.65, 9.76, 31.15], [2.77, 9.33, 31.14], [2.78, 9.36, 28.99], [0.65, 9.75, 28.97], [0.67, 9.73, 26.85], [2.77, 9.35, 26.79], [-0.26, 3.41, 37.55], [-2.38, 3.83, 37.66], [-2.38, 3.83, 35.46], [-0.26, 3.41, 35.48], [-0.26, 3.41, 33.31], [-2.38, 3.83, 33.32], [-2.38, 3.84, 31.15], [-0.26, 3.41, 31.13], [-0.28, 3.42, 28.99], [-2.37, 3.83, 28.97], [-2.35, 3.85, 26.76], [-0.2, 3.46, 26.69], [2.16, 5.1, 37.55], [0.04, 5.52, 37.66], [0.04, 5.52, 35.46], [2.16, 5.1, 35.48], [2.16, 5.1, 33.31], [0.04, 5.52, 33.32], [0.04, 5.53, 31.15], [2.16, 5.1, 31.13], [2.16, 5.1, 29.03], [0.04, 5.53, 28.95], [0.09, 5.54, 26.83], [2.18, 5.1, 26.77], [4.58, 6.79, 37.55], [2.46, 7.22, 37.66], [2.46, 7.22, 35.46], [4.58, 6.79, 35.48], [4.58, 6.79, 33.31], [2.46, 7.22, 33.32], [2.47, 7.22, 31.15], [4.57, 6.8, 31.13], [4.58, 6.8, 28.96], [2.46, 7.22, 28.98], [2.48, 7.24, 26.95], [4.57, 6.76, 26.75]], "largest_force_eV_per_A": 0.03}, "notes_on_the_results": {"known_limit": "Against measurements of liquid metals on crystals with a gap, this method's works of separation did worse than predicting no change. They are those of ideal, clean faces, and can be many times the measured ones, above all on diamond, SiC and nitrides. ", "warnings": ["The Fermi level has reached r²SCAN's own conduction band, whose carriers hold it back, so the barriers are less sure. The edges are read just behind the relaxed atoms.", "The interface has rearranged, moving an atom of O in CaTiO₃ by 1.3 Å. The work includes that, and another search could end elsewhere."]}, "run_times": ["structure search with the learned potential PET-MAD and D3 (248 atoms): 629 s on 16 vCPUs (AMD EPYC).", "r²SCAN+rVV10 potentials and edges of a bulk crystal in our DFT code (20 atoms): 10 s on 16 vCPUs (AMD EPYC).", "HSE06 band edges of a bulk crystal in our DFT code (20 atoms): 12 s on 60 vCPUs (AMD EPYC).", "r²SCAN+rVV10 relaxation of a slab in our DFT code, 3 runs (108 to 248 atoms): 58 to 486 s each on 16 vCPUs (AMD EPYC, Intel Xeon).", "r²SCAN+rVV10 single point of a slab in our DFT code (248 atoms): 302 s on 60 vCPUs (AMD EPYC).", "r²SCAN+rVV10 single point of a slab in our DFT code, 2 runs (108 to 140 atoms): 34 to 226 s each on 16 vCPUs (AMD EPYC)."]}